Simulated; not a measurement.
{"material": "Im-3 IrAs₃(110) on I-42d AgInSe₂(110)", "family": "junctions of semiconductors and insulators", "design": {"substrate": "AgInSe2", "film": "IrAs3", "fit": 1}, "method": "One abrupt interface between two stoichiometric slabs in vacuum, at 0 K, with the film strained to the substrate. Indices are on the axes of each space group's standard setting. Each crystal was relaxed beforehand in r²SCAN+rVV10 in VASP. The learned potential PET-MAD ranked its faces and endings, and with D3 chose the arrangement, and but for magnetic metals and some other magnets set the film's thinning and inner displacements and each slab's far face, which DFT holds as they are. r²SCAN+rVV10 in our DFT code (PAW, 480 eV, dipole correction) relaxed up to 6 Å on each side of the interface, and the same atoms of each slab alone, for up to three pairs of endings. The values are those of the pair with the highest work of separation less the cost of its two cuts, which is the potential's less what the bare slabs gain in DFT. Band edges are those of the unstrained bulk crystals in HSE06, plus any spin–orbit shift from r²SCAN in VASP, lined up by the atoms' potentials in each slab's middle, and followed to the interface along any field there.", "check_against_measurements": {"summary": "The valence offsets were compared with published measurements on 103 pairs, whatever face was measured, and the conduction offsets on 40, many of them derived from measured gaps. They were 0.91 and 0.93 eV off (root mean square). Half of the valence offsets were within 0.38 eV, but 19 missed by over 1 eV, and the worst by 3.9 eV. Sorted afterwards, those with a face that is said to be made neutral by a partly filled plane, or with a warning of a field, did no better than predicting no change, and those with a gap of over 6 eV were about 1.2 eV off. The work and the dipole are unchecked. About a fifth of the library was added after this comparison: most of its magnets, ordered alloys and semimetals, every crystal of over 24 atoms, and those with Pr, Nd or a noble gas.", "properties": {"valence offset": {"bar": "missed, with a mean error in a change of 0.92 eV, against a bar of 0.35 and 1.76 for predicting no change", "least_change_taken_as_resolved": "0.95 eV"}, "conduction offset": {"bar": "missed, with a mean error in a change of 0.70 eV, against a bar of 0.35 and 1.42 for predicting no change", "least_change_taken_as_resolved": "0.95 eV"}}}, "known_limit": "Our DFT code often warns that a k-mesh, which is shifted off Γ, lacks the crystal's symmetry. For 107 bulk crystals with that warning, the HSE06 gaps were within 0.1 eV of VASP's. Its effect on the slabs is untested.", "warnings": ["Nothing tests how far the two crystals would react in time, or whether this interface could be grown. Other faces, endings or oxygen contents can give very different values."], "caution": "Some of these results are doubtful; see the notes after them.", "substrate": {"formula": "AgInSe2", "space_group": "I-42d", "lattice_lengths_A": [6.128, 6.128, 11.779], "face": "(110)", "cells_in_the_ending": 1, "outer_planes_before_relaxing": "AgInSe₂, AgInSe₂ at 2.2 Å", "on_the_relaxed_bare_face": "each element's outermost atom lies at a depth of 0.0 Å for Se, 1.1 Å for In and 1.2 Å for Ag", "hse06_gap_eV": 0.88, "r2scan_rvv10_gap_without_spin_orbit_coupling_eV": 0.36, "spin_orbit_coupling_included": true, "bare_ionisation_energy_eV": 5.92, "bare_electron_affinity_eV": 5.03}, "film": {"formula": "IrAs3", "space_group": "Im-3", "lattice_lengths_A": [8.492, 8.492, 8.492], "face": "(110)", "cells_in_the_ending": 1, "outer_planes_before_relaxing": "Ir, As₂ at 0.9 Å, As at 1.2 Å, As₂ at 2.1 Å (the cut goes through a plane of Ir₂, and leaves it partly filled, with Ir)", "on_the_relaxed_bare_face": "each element's outermost atom lies at a depth of 0.0 Å for Ir and 0.5 Å for As", "note": "The lattice lengths are the unstrained crystal's, and the bare levels the strained film's.", "hse06_gap_eV": 0.73, "r2scan_rvv10_gap_without_spin_orbit_coupling_eV": 0.4, "spin_orbit_coupling_included": true, "bare_ionisation_energy_eV": 4.1, "bare_electron_affinity_eV": 3.37}, "fit": "1 cell of IrAs₃(110) on 1 of AgInSe₂(110), with [1-11] along [1-11], in 51.0 Å² and 108 atoms; the film is strained by +2.1% and −1.9% in the plane and +0.4% along its normal", "values": {"valence_offset_eV": 1.38, "conduction_offset_eV": 1.23, "work_of_separation_J_per_m2": 1.19, "shortest_distance_across_A": 2.41, "interface_dipole_eV": -0.44, "alignment": "a broken gap (type III), with the lower conduction edge in AgInSe₂ and the higher valence edge in IrAs₃"}, "standard_errors": {"valence_offset_eV": 0.2, "conduction_offset_eV": 0.2, "interface_dipole_eV": 0.2}, "definitions": {"valence_offset_eV": "The film's valence edge less the substrate's.", "conduction_offset_eV": "The film's conduction edge less the substrate's.", "work_of_separation_J_per_m2": "The energy to part the interface into two relaxed slabs, with the film still strained.", "shortest_distance_across_A": "The shortest distance between an atom of the substrate and one of the film.", "interface_dipole_eV": "How far joining raises the film's levels against the substrate's, from where a common vacuum level puts them.", "standard_errors": "Rough allowances for tied endings, a field in a slab, charge in r²SCAN's bands or a semimetal's gap on the k-mesh. They aren't statistical, and leave out the method's own error."}, "search": ["the learned potential PET-MAD, with D3's dispersion, relaxed 64 placings of 2 pairs of endings, and has a work of separation of 1.22 J/m² for this one", "AgInSe₂ ends, before relaxing and in one cell of its face, in AgInSe₂, AgInSe₂ at 2.2 Å", "IrAs₃ ends, before relaxing and in one cell of its face, in Ir, As₂ at 0.9 Å, As at 1.2 Å, As₂ at 2.1 Å (the cut goes through a plane of Ir₂, and leaves it partly filled, with Ir)"], "other_endings": ["in the same DFT with IrAs₃ ending in IrAs, As₂ at 0.9 Å, As at 1.8 Å, As₂ at 2.1 Å (the cut goes through a plane of Ir₂As₂, and leaves it partly filled, with IrAs), which ranks 0.26 J/m² behind: valence offset +1.31 eV, conduction offset +1.16 eV, dipole −0.24 eV and work of separation 1.13 J/m², with a bare ionisation energy of 4.37 eV for IrAs₃ and Ir–Se nearest across (its joined cell's furthest atom, of Se, moved 2.25 Å; less sure, for charge in r²SCAN's own bands, states deep in a bare slab's gap and a rearranged joined cell)"], "bonding": "shortest distance across 2.41 Å (As–Se, the film's atom first); contacts within 1.17 times their covalent radii and 0.7 Å of both atoms' shortest: As–Se 3.9 per nm² at 2.41–2.62 Å, Ir–Se 2.0 per nm² at 2.45 Å, Ir–In 2.0 per nm² at 2.65 Å, As–Ag 2.0 per nm² at 2.68 Å, As–In 2.0 per nm² at 2.84 Å, Ir–Ag 2.0 per nm² at 2.88 Å", "structure": {"cell_A": [[7.312, 0.0, 0.0], [-2.176, 6.981, 0.0], [0.0, 0.0, 60.48]], "symbols": "Se Ag In Se Se Ag In Se Se Ag In Se Se Ag In Se Se Ag In Se Se Ag In Se Se Ag In Se Se Ag In Se Se Ag In Se Se Ag In Se Se Ag In Se Ir As As As As As As Ir Ir As As As As As As Ir Ir As As As As As As Ir Ir As As As As As As Ir Ir As As As As As As Ir Ir As As As As As As Ir Ir As As As As As As Ir Ir As As As As As As Ir", "substrate_atoms": 44, "positions_from_the_learned_potential_A": [[2.7, 6.18, 6.72], [2.33, 3.94, 7.9], [6.84, 0.23, 7.85], [0.02, 2.69, 7.27], [-0.86, 6.19, 9.4], [1.83, 6.79, 9.1], [-1.11, 3.61, 9.41], [3.83, 2.53, 9.48], [0.09, 2.65, 11.53], [7.29, 0.0, 11.55], [2.56, 3.46, 11.55], [2.64, 6.07, 11.54], [3.74, 2.6, 13.69], [6.22, 3.49, 13.71], [3.66, 0.0, 13.71], [-0.98, 6.13, 13.74], [2.68, 6.13, 15.86], [2.57, 3.49, 15.88], [7.31, 0.0, 15.88], [0.08, 2.6, 15.9], [-1.0, 6.09, 18.02], [3.66, 0.0, 18.05], [6.22, 3.49, 18.05], [3.77, 2.64, 18.07], [0.11, 2.64, 20.19], [7.31, 0.0, 20.21], [2.57, 3.49, 20.21], [2.65, 6.09, 20.24], [3.74, 2.6, 22.36], [6.22, 3.49, 22.38], [3.66, 0.0, 22.38], [-0.98, 6.13, 22.4], [2.69, 6.03, 24.48], [2.4, 3.4, 24.44], [5.11, 6.97, 24.52], [-0.06, 2.58, 24.64], [-0.96, 6.04, 26.63], [1.54, 6.96, 26.62], [5.95, 3.45, 26.72], [3.52, 2.6, 26.7], [0.0, 2.88, 28.92], [0.21, 0.29, 28.63], [2.72, 3.16, 29.2], [2.68, 6.62, 29.02], [1.73, 1.63, 53.76], [-0.5, 2.12, 53.26], [3.56, 6.85, 53.16], [3.14, 3.31, 52.92], [1.98, 0.35, 51.87], [5.49, 5.48, 51.91], [1.71, 4.39, 51.17], [2.06, 6.85, 51.08], [-0.6, 3.41, 51.12], [4.51, 2.31, 51.03], [4.19, 6.47, 50.06], [0.51, 1.5, 50.12], [3.13, 3.37, 49.27], [-0.73, 4.6, 48.96], [0.81, 6.68, 48.95], [4.38, 5.14, 48.06], [1.81, 1.65, 48.06], [2.17, 5.69, 47.17], [0.63, 3.59, 47.17], [-1.69, 6.92, 46.86], [4.55, 3.87, 45.97], [3.07, 1.87, 45.97], [6.42, 0.95, 45.08], [-0.57, 3.4, 45.04], [2.0, 6.89, 45.04], [-0.24, 5.85, 45.01], [1.63, 2.93, 44.12], [3.11, 4.93, 44.12], [-1.61, 6.86, 43.22], [4.01, 1.11, 42.91], [5.56, 3.2, 42.91], [1.81, 1.65, 42.03], [4.37, 5.14, 42.03], [-0.4, 2.2, 41.14], [5.37, 0.1, 41.14], [3.05, 3.43, 40.83], [1.98, 0.38, 39.94], [5.64, 5.36, 39.94], [1.68, 4.44, 39.05], [2.0, 6.89, 39.01], [-0.57, 3.4, 39.01], [4.5, 2.36, 38.98], [4.2, 6.42, 38.09], [0.54, 1.44, 38.09], [3.13, 3.37, 37.19], [-0.73, 4.6, 36.88], [0.81, 6.69, 36.88], [4.38, 5.14, 36.0], [1.81, 1.65, 36.0], [2.17, 5.7, 35.11], [0.64, 3.59, 35.12], [-1.69, 6.91, 34.81], [4.58, 3.84, 33.95], [3.08, 1.86, 33.94], [6.4, 0.94, 33.06], [-0.54, 3.38, 32.99], [1.99, 6.9, 32.96], [-0.26, 5.84, 32.94], [1.66, 2.83, 32.1], [3.07, 4.87, 32.18], [-1.71, 6.84, 31.23], [4.01, 1.12, 30.74], [5.6, 3.26, 30.86], [4.25, 5.1, 30.18]], "relaxed_positions_A": [[2.7, 6.18, 6.72], [2.33, 3.94, 7.9], [6.84, 0.23, 7.85], [0.02, 2.69, 7.27], [-0.86, 6.19, 9.4], [1.83, 6.79, 9.1], [-1.11, 3.61, 9.41], [3.83, 2.53, 9.48], [0.09, 2.65, 11.53], [7.29, 0.0, 11.55], [2.56, 3.46, 11.55], [2.64, 6.07, 11.54], [3.74, 2.6, 13.69], [6.22, 3.49, 13.71], [3.66, 0.0, 13.71], [-0.98, 6.13, 13.74], [2.68, 6.13, 15.86], [2.57, 3.49, 15.88], [7.31, 0.0, 15.88], [0.08, 2.6, 15.9], [-1.0, 6.09, 18.02], [3.66, 0.0, 18.05], [6.22, 3.49, 18.05], [3.77, 2.64, 18.07], [0.11, 2.64, 20.19], [7.31, 0.0, 20.21], [2.57, 3.49, 20.21], [2.65, 6.09, 20.24], [3.74, 2.6, 22.36], [6.22, 3.49, 22.38], [3.66, 0.0, 22.38], [-0.98, 6.13, 22.4], [2.7, 6.02, 24.47], [2.38, 3.39, 24.44], [5.12, 6.96, 24.54], [-0.08, 2.57, 24.64], [-0.94, 6.02, 26.62], [1.62, 6.91, 26.67], [5.93, 3.44, 26.74], [3.53, 2.53, 26.64], [0.01, 2.83, 28.89], [0.13, 0.24, 28.6], [2.77, 3.12, 29.16], [2.63, 6.51, 29.1], [1.72, 1.68, 53.79], [-0.5, 2.17, 53.29], [3.55, 6.9, 53.2], [3.13, 3.36, 52.95], [1.97, 0.4, 51.9], [5.48, 5.53, 51.95], [1.7, 4.44, 51.21], [2.05, 6.9, 51.12], [-0.61, 3.46, 51.15], [4.5, 2.36, 51.07], [4.18, 6.52, 50.09], [0.5, 1.55, 50.15], [3.13, 3.42, 49.31], [-0.74, 4.65, 48.99], [0.81, 6.74, 48.99], [4.37, 5.2, 48.09], [1.8, 1.7, 48.09], [2.16, 5.74, 47.2], [0.62, 3.64, 47.2], [-1.7, 6.97, 46.9], [4.54, 3.92, 46.0], [3.06, 1.92, 46.0], [6.41, 1.0, 45.11], [-0.57, 3.45, 45.08], [1.99, 6.94, 45.08], [-0.25, 5.9, 45.04], [1.62, 2.98, 44.15], [3.1, 4.98, 44.15], [-1.62, 6.91, 43.26], [4.0, 1.16, 42.95], [5.55, 3.25, 42.95], [1.8, 1.7, 42.06], [4.37, 5.19, 42.06], [-0.4, 2.25, 41.17], [5.36, 0.15, 41.17], [3.04, 3.48, 40.87], [1.97, 0.43, 39.97], [5.63, 5.41, 39.97], [1.67, 4.49, 39.08], [1.99, 6.94, 39.05], [-0.58, 3.45, 39.05], [4.5, 2.41, 39.01], [4.19, 6.47, 38.12], [0.53, 1.49, 38.12], [3.12, 3.42, 37.23], [-0.74, 4.65, 36.92], [0.81, 6.74, 36.92], [4.37, 5.2, 36.03], [1.8, 1.7, 36.03], [2.17, 5.76, 35.14], [0.63, 3.65, 35.14], [-1.69, 6.96, 34.83], [4.58, 3.89, 33.98], [3.08, 1.91, 33.95], [6.39, 0.99, 33.06], [-0.54, 3.43, 33.01], [1.98, 6.95, 32.99], [-0.27, 5.89, 32.95], [1.66, 2.89, 32.12], [3.07, 4.9, 32.24], [-1.75, 6.84, 31.24], [4.06, 1.14, 30.74], [5.64, 3.26, 30.86], [4.25, 5.06, 30.21]], "largest_force_eV_per_A": 0.019}, "notes_on_the_results": {"warnings": ["IrAs₃'s bare levels, and so the dipole, are those of its partly filled plane, and may be far from a real surface's. So may the line-up, where the crystals hardly bond.", "In r²SCAN's narrower gaps the two crystals' bands overlap, so charge that passes between them may make the offsets too small."]}, "run_times": ["structure search with the learned potential PET-MAD and D3 (108 atoms): 470 s on 16 vCPUs (Intel Xeon).", "r²SCAN+rVV10 potentials and edges of a bulk crystal in our DFT code, 2 runs (8 to 16 atoms): 7 s each on 16 vCPUs (AMD EPYC).", "HSE06 band edges of a bulk crystal in our DFT code, 2 runs (8 to 16 atoms): 14 to 31 s each on 16 vCPUs (AMD EPYC).", "r²SCAN+rVV10 relaxation of a slab in our DFT code, 5 runs (44 to 108 atoms): 32 to 396 s each on 16 vCPUs (AMD EPYC, Intel Xeon).", "r²SCAN+rVV10 single point of a slab in our DFT code, 5 runs (44 to 108 atoms): 69 to 430 s each on 16 vCPUs (AMD EPYC, Intel Xeon)."]}